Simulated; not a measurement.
{"formula": "Nb2PSe10", "space_group": "P2_12_12", "property": "Bader charges", "method": {"name": "r²SCAN+rVV10, with Bader's analysis of the density", "program": "our DFT code", "known_error": "In our tests on over 100 crystals, our DFT code's and VASP's mean charges of an element differed by 0.01 e in the median, and by about 0.3 e at most, in perchlorates, where our DFT code's match a calculation with all the electrons."}, "notes": ["Sites are numbered by element in the order of the structure's list, and are given only where an element's atoms differ by 0.05 e or more.", "A Bader charge is not an oxidation state: in a salt it's usually smaller, and in an alloy it also counts how the atoms share the space.", "Our own script averages the atoms' charges, and gives any maximum of the density on a bond between two like atoms of a non-metal or metalloid to those atoms."], "caution": "The crystal's structure or ground state is in some doubt; see the notes after the results.", "structure": {"cell": {"a": 13.594, "b": 14.576, "c": 7.462}, "sites": [["Nb", "4c", 0.0835, 0.245, 0.4396], ["Nb", "4c", 0.2118, 0.7486, 0.4361], ["P", "4c", 0.0587, 0.6562, 0.1139], ["Se", "4c", 0.061, 0.621, 0.4018], ["Se", "4c", 0.0666, 0.877, 0.3806], ["Se", "4c", 0.066, 0.8079, 0.6597], ["Se", "4c", 0.078, 0.5354, 0.9273], ["Se", "4c", 0.0747, 0.2641, 0.0714], ["Se", "4c", 0.1493, 0.3581, 0.686], ["Se", "4c", 0.1685, 0.1085, 0.6134], ["Se", "4c", 0.1954, 0.7314, 0.0669], ["Se", "4c", 0.2006, 0.3855, 0.395], ["Se", "4c", 0.2217, 0.1316, 0.3224]], "relaxed_in": "r²SCAN+rVV10", "starting_structure": "a guess, made by putting other elements into another crystal's structure, and relaxing or resizing it with learned potentials"}, "values": {"mean_charges_e": {"Nb": 1.51, "P": 0.5, "Se": -0.35}, "charges_of_unlike_sites_e": {"Se1": -0.48, "Se2": -0.39, "Se3": -0.36, "Se4": -0.08, "Se5": -0.43, "Se6": -0.34, "Se7": -0.34, "Se8": -0.43, "Se9": -0.34, "Se10": -0.34}, "mean_basin_volumes_Å3": {"Nb": 13.4, "P": 14.7, "Se": 30.1}}, "ground_state": {"method": "r²SCAN+rVV10", "program": "our DFT code", "energy_above_hull_meV_per_atom": 0, "magnetic_order": "none"}, "notes_on_the_results": {"notes": ["The basins leave out 7% of the cell, where the density is under 0.001 electrons per bohr³.", "The remaining notes are on the crystal's structure and ground state.", "At its size, the gap in r²SCAN+rVV10 is typically 20 to 40% too narrow, by our tests, and can be under half the real one."]}, "run_times": {"this_property": ["Our DFT code, r²SCAN+rVV10 single point with Bader charges (52 atoms, 45 k-points): 4.5 min on 16 vCPUs (Intel Xeon)."]}}